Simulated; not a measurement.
{"series": "Selective deposition: RuCp₂ [bis(cyclopentadienyl)ruthenium] on a layer of pyridine on each surface", "what_changes": "the surface", "about": "These values are gathered from the members' own records, and the series may have further members that aren't given here. A pair of members is compared in the methods that have both. The methods disagree on it if two put it in opposite orders, each by more than any stated margin, and it's otherwise too close to tell if one is within that margin. Signs are counted likewise. A percentage is null where the mean size is within the margin. Agreement between methods doesn't show that they're right.", "quantities": [{"quantity": "the whole precursor's adsorption energy on the full layer, in eV", "methods_and_checks": ["Plane-wave PAW DFT on slabs in the DFT code. Learned potentials proposed the structures, r²SCAN+rVV10 converged them, and any other method is a single point on those. Energies have no zero-point terms. Each member has the fastest of its searched reactions, by transition-state theory at 250 °C and 10 Pa, so the sort can change along the series. A product can fall back until its by-product leaves, or until a further step uses it up, which is assumed to take a second. An H atom that splits off an arriving molecule on a metal is assumed not to return. The layer is one packing in a small periodic cell, on an ideal slab, and a missing molecule repeats in every cell. A real layer has a range of gaps, and boundaries and dirt, and can spread aside to make room. A co-reactant can also change it, as by hydrolysing a silane's remaining ligands. So these numbers don't say whether a real film grows. No barrier in a layer has been checked against a measurement. Forty cases on layers were searched again, from another seed and with twice the effort. In r²SCAN+rVV10, 76 bound states moved by 0.06 eV on average (5% of the binding), and three were lower by 0.2 to 0.9 eV. 126 reactions' tops moved by 0.15 eV (13% of their mean distance from the gas's level): 12 were lower by 0.2 to 1.3 eV, and 14 higher by 0.2 to 1.0. So the fastest rate at 250 °C moved over a hundredfold on 17 of 75 faces. Both searches share their potentials and their rules for sites, and can miss the same path. These are calculated steps on ideal slabs, and no forecast of whether or where a film grows, even where the methods agree. A rule that we built on such steps called 22 of 50 published cases of selective deposition rightly (44%), where always saying “no selectivity” gets 25."], "members": [{"member": "bare Cu(111)", "r²SCAN+rVV10": -0.61, "rev-vdW-DF2": -0.52, "optB88-vdW": -0.71}, {"member": "bare TiN(100)", "r²SCAN+rVV10": -0.63, "rev-vdW-DF2": -0.54, "optB88-vdW": -0.74}]}, {"quantity": "the energy of the fastest reaction's top on the full layer, from the reactants, in eV", "methods_and_checks": ["Plane-wave PAW DFT on slabs in the DFT code. Learned potentials proposed the structures, r²SCAN+rVV10 converged them, and any other method is a single point on those. Energies have no zero-point terms. Each member has the fastest of its searched reactions, by transition-state theory at 250 °C and 10 Pa, so the sort can change along the series. A product can fall back until its by-product leaves, or until a further step uses it up, which is assumed to take a second. An H atom that splits off an arriving molecule on a metal is assumed not to return. The layer is one packing in a small periodic cell, on an ideal slab, and a missing molecule repeats in every cell. A real layer has a range of gaps, and boundaries and dirt, and can spread aside to make room. A co-reactant can also change it, as by hydrolysing a silane's remaining ligands. So these numbers don't say whether a real film grows. No barrier in a layer has been checked against a measurement. Forty cases on layers were searched again, from another seed and with twice the effort. In r²SCAN+rVV10, 76 bound states moved by 0.06 eV on average (5% of the binding), and three were lower by 0.2 to 0.9 eV. 126 reactions' tops moved by 0.15 eV (13% of their mean distance from the gas's level): 12 were lower by 0.2 to 1.3 eV, and 14 higher by 0.2 to 1.0. So the fastest rate at 250 °C moved over a hundredfold on 17 of 75 faces. Both searches share their potentials and their rules for sites, and can miss the same path. These are calculated steps on ideal slabs, and no forecast of whether or where a film grows, even where the methods agree. A rule that we built on such steps called 22 of 50 published cases of selective deposition rightly (44%), where always saying “no selectivity” gets 25."], "members": [{"member": "bare Cu(111)", "note": "RuCp₂ → C₁₀H₉Ru* + H*, by C–H scission. Its top is a constrained structure, and no saddle. Somewhere on its path inhibitors have moved across the face, with no barrier calculated for that.", "r²SCAN+rVV10": 4.08, "rev-vdW-DF2": 4.21, "optB88-vdW": 4.01}, {"member": "bare TiN(100)", "note": "RuCp₂ → C₁₀H₉Ru* + H*, by C–H scission, with the H going to the face's N. Its top is a constrained structure, and no saddle.", "r²SCAN+rVV10": 3.4, "rev-vdW-DF2": 3.67, "optB88-vdW": 3.47}]}, {"quantity": "the whole precursor's adsorption energy on the layer with one molecule missing, in eV", "methods_and_checks": ["Plane-wave PAW DFT on slabs in the DFT code. Learned potentials proposed the structures, r²SCAN+rVV10 converged them, and any other method is a single point on those. Energies have no zero-point terms. Each member has the fastest of its searched reactions, by transition-state theory at 250 °C and 10 Pa, so the sort can change along the series. A product can fall back until its by-product leaves, or until a further step uses it up, which is assumed to take a second. An H atom that splits off an arriving molecule on a metal is assumed not to return. The layer is one packing in a small periodic cell, on an ideal slab, and a missing molecule repeats in every cell. A real layer has a range of gaps, and boundaries and dirt, and can spread aside to make room. A co-reactant can also change it, as by hydrolysing a silane's remaining ligands. So these numbers don't say whether a real film grows. No barrier in a layer has been checked against a measurement. Forty cases on layers were searched again, from another seed and with twice the effort. In r²SCAN+rVV10, 76 bound states moved by 0.06 eV on average (5% of the binding), and three were lower by 0.2 to 0.9 eV. 126 reactions' tops moved by 0.15 eV (13% of their mean distance from the gas's level): 12 were lower by 0.2 to 1.3 eV, and 14 higher by 0.2 to 1.0. So the fastest rate at 250 °C moved over a hundredfold on 17 of 75 faces. Both searches share their potentials and their rules for sites, and can miss the same path. These are calculated steps on ideal slabs, and no forecast of whether or where a film grows, even where the methods agree. A rule that we built on such steps called 22 of 50 published cases of selective deposition rightly (44%), where always saying “no selectivity” gets 25."], "members": [{"member": "bare Cu(111)", "r²SCAN+rVV10": -0.71, "rev-vdW-DF2": -0.53, "optB88-vdW": -0.81}, {"member": "bare TiN(100)", "r²SCAN+rVV10": -0.6, "rev-vdW-DF2": -0.5, "optB88-vdW": -0.72}]}, {"quantity": "the energy of the fastest reaction's top on the layer with one molecule missing, from the reactants, in eV", "methods_and_checks": ["Plane-wave PAW DFT on slabs in the DFT code. Learned potentials proposed the structures, r²SCAN+rVV10 converged them, and any other method is a single point on those. Energies have no zero-point terms. Each member has the fastest of its searched reactions, by transition-state theory at 250 °C and 10 Pa, so the sort can change along the series. A product can fall back until its by-product leaves, or until a further step uses it up, which is assumed to take a second. An H atom that splits off an arriving molecule on a metal is assumed not to return. The layer is one packing in a small periodic cell, on an ideal slab, and a missing molecule repeats in every cell. A real layer has a range of gaps, and boundaries and dirt, and can spread aside to make room. A co-reactant can also change it, as by hydrolysing a silane's remaining ligands. So these numbers don't say whether a real film grows. No barrier in a layer has been checked against a measurement. Forty cases on layers were searched again, from another seed and with twice the effort. In r²SCAN+rVV10, 76 bound states moved by 0.06 eV on average (5% of the binding), and three were lower by 0.2 to 0.9 eV. 126 reactions' tops moved by 0.15 eV (13% of their mean distance from the gas's level): 12 were lower by 0.2 to 1.3 eV, and 14 higher by 0.2 to 1.0. So the fastest rate at 250 °C moved over a hundredfold on 17 of 75 faces. Both searches share their potentials and their rules for sites, and can miss the same path. These are calculated steps on ideal slabs, and no forecast of whether or where a film grows, even where the methods agree. A rule that we built on such steps called 22 of 50 published cases of selective deposition rightly (44%), where always saying “no selectivity” gets 25."], "members": [{"member": "bare Cu(111)", "note": "RuCp₂ → C₁₀H₉Ru* + H*, by C–H scission.", "r²SCAN+rVV10": 1.16, "rev-vdW-DF2": 1.47, "optB88-vdW": 1.28}, {"member": "bare TiN(100)", "note": "RuCp₂ → C₁₀H₉Ru* + H*, by C–H scission, with the H going to the face's N. Somewhere on its path inhibitors have moved across the face, with no barrier calculated for that. Somewhere on its path other bonds changed too, or an inhibitor was pushed up.", "rev-vdW-DF2": 1.77, "optB88-vdW": 1.52}]}]}